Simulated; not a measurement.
{"material": "Pmmn CuTe(001) on P4₂/nmc ZrO₂(001)", "family": "metals on semiconductors and insulators", "design": {"substrate": "ZrO2 P4_2/nmc", "film": "CuTe", "fit": 1}, "method": "One abrupt interface between two stoichiometric slabs in vacuum, at 0 K, with the film strained to the substrate. Indices are on the axes of each space group's standard setting. Each crystal was relaxed beforehand in r²SCAN+rVV10 in VASP. The learned potential PET-MAD ranked its faces and endings, and with D3 chose the arrangement, and but for magnetic metals and some other magnets set the film's thinning and inner displacements and each slab's far face, which DFT holds as they are. r²SCAN+rVV10 in our DFT code (PAW, 480 eV, dipole correction) relaxed up to 6 Å on each side of the interface, and the same atoms of each slab alone, for up to three pairs of endings. The values are those of the pair with the highest work of separation less the cost of its two cuts, which is the potential's less what the bare slabs gain in DFT. Band edges are those of the unstrained bulk crystals in HSE06, plus any spin–orbit shift from r²SCAN in VASP, lined up by the atoms' potentials in each slab's middle, and followed to the interface along any field there.", "check_against_measurements": {"summary": "The barriers were compared with published measurements on 249 pairs, whatever face was measured and with a pair's two barriers related by its measured gap, and were 0.45 eV off for electrons and 0.53 for holes (root mean square), with the largest misses on wide gaps. Their differences between two substrates under one metal beat predicting none, though for electrons only narrowly without the gaps of over 5 eV, but those between two metals on one substrate didn't: they were 0.44 eV off against 0.38, though 70% of those measured at 0.2 eV or more had the right sign. The works were compared with those of 62 pairs, mostly from liquid drops on ceramics or glass and then raised by 28% (the median by which the solid metals' calculated surface energies exceed their liquids' measured surface tensions), and were 0.76 J/m² too high on average, most of all on nitrides, SiC and diamond, and their differences were worse than predicting none (1.04 against 0.54 J/m²). The dipole is unchecked. Where two metals' barriers were calculated to differ by 0.65 eV or more, the measured difference was typically a third of that, so a ranking of metals is the calculation's, and may not hold in real contacts. The 25 electron barriers that were calculated at 0.6 eV or less, with 1.5 eV or more for holes, were 0.5 eV too low on average. About a fifth of the library was added after this comparison: most of its magnets, ordered alloys and semimetals, every crystal of over 24 atoms, and those with Pr, Nd or a noble gas. Eleven electron barriers with those metals, seven of them Cr's, were then 0.77 eV off, or 0.43 without Cr on BN, which was 2.2 eV too low. Three more were stopped unfinished.", "properties": {"electron barrier": {"bar": "missed, with an error in a change of substrate of 0.63 eV, against a bar of 0.40 and 1.31 for predicting no change", "least_change_taken_as_resolved": "0.65 eV"}, "hole barrier": {"bar": "missed, with an error in a change of substrate of 0.80 eV, against a bar of 0.40 and 1.71 for predicting no change", "least_change_taken_as_resolved": "0.8 eV"}}, "failed": {"a barrier's change between two metals on one substrate": "an error of 0.44 eV, against a bar of 0.40 and 0.38 for predicting no change", "work of separation": "an error in a change of 1.04 J/m², against a bar of 0.45 and 0.54 for predicting no change"}}, "warnings": ["Nothing tests how far the two crystals would react in time, or whether this interface could be grown. Other faces, endings or oxygen contents can give very different values."], "caution": "Some of these results are doubtful; see the notes after them.", "substrate": {"formula": "ZrO2", "space_group": "P4_2/nmc", "lattice_lengths_A": [3.596, 3.596, 5.201], "face": "(001)", "cells_in_the_ending": 1, "outer_planes_before_relaxing": "O, Zr at 1.0 Å, O at 2.1 Å, O at 2.6 Å", "on_the_relaxed_bare_face": "each element's outermost atom lies at a depth of 0.0 Å for O and 0.9 Å for Zr", "hse06_gap_eV": 5.69, "r2scan_rvv10_gap_without_spin_orbit_coupling_eV": 4.58, "spin_orbit_coupling_included": true, "bare_ionisation_energy_eV": 8.9, "bare_electron_affinity_eV": 3.21}, "film": {"formula": "CuTe", "space_group": "Pmmn", "lattice_lengths_A": [3.195, 3.984, 7.101], "face": "(001)", "cells_in_the_ending": 1, "outer_planes_before_relaxing": "Te, Cu at 1.7 Å, Cu at 2.2 Å", "on_the_relaxed_bare_face": "each element's outermost atom lies at a depth of 0.0 Å for Te and 1.6 Å for Cu", "note": "The lattice lengths are the unstrained crystal's, and the bare levels the strained film's.", "bare_work_function_eV": 4.66}, "fit": "8 cells of CuTe(001) on 8 of ZrO₂(001), with [110] along [110], in 103.4 Å² and 232 atoms; the film is strained by +2.9% and −1.3% in the plane and −1.1% along its normal", "values": {"electron_barrier_eV": 1.71, "hole_barrier_eV": 3.98, "work_of_separation_J_per_m2": 0.29, "shortest_distance_across_A": 3.26, "interface_dipole_eV": -0.26}, "standard_errors": {}, "definitions": {"electron_barrier_eV": "The substrate's conduction edge less the Fermi level.", "hole_barrier_eV": "The Fermi level less the substrate's valence edge.", "work_of_separation_J_per_m2": "The energy to part the interface into two relaxed slabs, with the film still strained.", "shortest_distance_across_A": "The shortest distance between an atom of the substrate and one of the film.", "interface_dipole_eV": "How far joining raises the film's levels against the substrate's, from where a common vacuum level puts them."}, "search": ["the learned potential PET-MAD, with D3's dispersion, relaxed 32 placings, and has a work of separation of 0.32 J/m² for this one", "ZrO₂ ends, before relaxing and in one cell of its face, in O, Zr at 1.0 Å, O at 2.1 Å, O at 2.6 Å", "CuTe ends, before relaxing and in one cell of its face, in Te, Cu at 1.7 Å, Cu at 2.2 Å"], "other_endings": [], "bonding": "shortest distance across 3.26 Å (Te–O, the film's atom first); contacts within 1.17 times their covalent radii and 0.7 Å of both atoms' shortest: none", "structure": {"cell_A": [[3.596, 3.596, 0.0], [-14.383, 14.383, 0.0], [0.0, 0.0, 44.8]], "symbols": "O Zr O O Zr O O Zr O O Zr O O Zr O O Zr O O Zr O O Zr O O Zr O O Zr O O Zr O O Zr O O Zr O O Zr O O Zr O O Zr O O Zr O O Zr O O Zr O O Zr O O Zr O O Zr O O Zr O O Zr O O Zr O O Zr O O Zr O O Zr O O Zr O O Zr O O Zr O O Zr O O Zr O O Zr O O Zr O O Zr O O Zr O O Zr O O Zr O O Zr O O Zr O O Zr O O Zr O O Zr O O Zr O O Zr O O Zr O O Zr O O Zr O O Zr O O Zr O O Zr O O Zr O O Zr O O Zr O O Zr O Te Cu Cu Te Te Cu Cu Te Te Cu Cu Te Te Cu Cu Te Te Cu Cu Te Te Cu Cu Te Te Cu Cu Te Te Cu Cu Te Te Cu Cu Te Te Cu Cu Te Te Cu Cu Te Te Cu Cu Te Te Cu Cu Te Te Cu Cu Te Te Cu Cu Te Te Cu Cu Te", "substrate_atoms": 168, "positions_from_the_learned_potential_A": [[-9.01, 10.8, 6.81], [-9.01, 12.59, 7.76], [-10.8, 12.6, 8.7], [-9.01, 10.8, 9.43], [-7.21, 14.38, 10.4], [-10.79, 12.59, 11.4], [-8.99, 10.79, 12.01], [-8.99, 12.59, 13.02], [-10.79, 12.59, 14.06], [-8.99, 10.79, 14.58], [-10.79, 10.79, 15.62], [-10.79, 12.59, 16.66], [-8.99, 10.79, 17.18], [-8.99, 12.59, 18.22], [-10.79, 12.61, 19.24], [-9.0, 10.81, 19.85], [-10.79, 10.79, 20.84], [-10.93, 12.6, 21.82], [-9.15, 10.79, 22.59], [-9.06, 12.59, 23.49], [-10.87, 12.63, 24.45], [-9.01, 14.39, 6.81], [-9.01, 16.19, 7.76], [-10.8, 16.19, 8.7], [-9.01, 14.39, 9.43], [-10.81, 14.38, 10.4], [-10.79, 16.18, 11.4], [-8.99, 14.38, 12.01], [-12.59, 12.59, 13.02], [-10.79, 16.18, 14.06], [-8.99, 14.38, 14.58], [-10.79, 14.38, 15.62], [-10.79, 16.18, 16.66], [-8.99, 14.38, 17.18], [-12.59, 12.59, 18.22], [-10.78, 16.21, 19.24], [-9.0, 14.41, 19.85], [-10.79, 14.4, 20.84], [-10.91, 16.2, 21.82], [-9.13, 14.39, 22.58], [-9.06, 16.2, 23.47], [-10.87, 16.25, 24.44], [-5.41, 7.2, 6.81], [-5.41, 9.0, 7.76], [-7.21, 9.0, 8.7], [-5.41, 7.2, 9.43], [-3.61, 10.79, 10.4], [-7.2, 8.99, 11.4], [-5.4, 7.19, 12.01], [-5.39, 8.99, 13.02], [-7.19, 8.99, 14.06], [-5.39, 7.19, 14.58], [-7.19, 7.19, 15.62], [-7.19, 8.99, 16.66], [-5.39, 7.19, 17.18], [-5.39, 8.99, 18.22], [-7.19, 9.01, 19.25], [-5.4, 7.22, 19.84], [-7.19, 7.2, 20.83], [-7.35, 8.99, 21.82], [-5.55, 7.2, 22.55], [-5.48, 8.98, 23.48], [-7.28, 8.94, 24.45], [-5.41, 10.8, 6.81], [-5.41, 12.59, 7.76], [-7.21, 12.6, 8.7], [-5.41, 10.8, 9.43], [-7.21, 10.79, 10.4], [-7.2, 12.59, 11.4], [-5.4, 10.79, 12.01], [-8.99, 8.99, 13.02], [-7.19, 12.59, 14.06], [-5.39, 10.79, 14.58], [-7.19, 10.79, 15.62], [-7.19, 12.59, 16.66], [-5.39, 10.79, 17.18], [-8.99, 8.99, 18.22], [-7.19, 12.61, 19.25], [-5.41, 10.81, 19.85], [-7.19, 10.79, 20.84], [-7.34, 12.59, 21.83], [-5.56, 10.78, 22.57], [-5.47, 12.58, 23.49], [-7.28, 12.58, 24.46], [-1.82, 3.6, 6.81], [-1.81, 5.4, 7.76], [-3.61, 5.4, 8.7], [-1.81, 3.6, 9.43], [-0.02, 7.19, 10.4], [-3.6, 5.4, 11.4], [-1.8, 3.6, 12.01], [-1.8, 5.39, 13.02], [-3.6, 5.39, 14.06], [-1.8, 3.6, 14.58], [-3.6, 3.6, 15.62], [-3.6, 5.39, 16.66], [-1.8, 3.6, 17.18], [-1.8, 5.39, 18.22], [-3.6, 5.42, 19.24], [-1.8, 3.63, 19.83], [-3.59, 3.61, 20.82], [-3.73, 5.41, 21.81], [-1.92, 3.62, 22.54], [-1.88, 5.41, 23.46], [-3.69, 5.39, 24.41], [-1.82, 7.2, 6.81], [-1.81, 9.0, 7.76], [-3.61, 9.0, 8.7], [-1.81, 7.2, 9.43], [-3.61, 7.19, 10.4], [-3.6, 8.99, 11.4], [-1.8, 7.19, 12.01], [-5.39, 5.39, 13.02], [-3.6, 8.99, 14.06], [-1.8, 7.19, 14.58], [-3.6, 7.19, 15.62], [-3.6, 8.99, 16.66], [-1.8, 7.19, 17.18], [-5.39, 5.39, 18.22], [-3.6, 9.02, 19.24], [-1.81, 7.22, 19.83], [-3.59, 7.2, 20.82], [-3.74, 9.0, 21.82], [-1.94, 7.2, 22.53], [-1.88, 8.99, 23.47], [-3.68, 8.95, 24.43], [-12.6, 14.39, 6.81], [1.78, 1.8, 7.76], [-0.02, 1.81, 8.7], [-12.6, 14.39, 9.43], [3.58, 3.6, 10.4], [-0.01, 1.8, 11.4], [-12.59, 14.38, 12.01], [1.8, 1.8, 13.02], [0.0, 1.8, 14.06], [-12.59, 14.38, 14.58], [0.0, 0.0, 15.62], [0.0, 1.8, 16.66], [-12.59, 14.38, 17.18], [1.8, 1.8, 18.22], [0.0, 1.83, 19.24], [-12.59, 14.41, 19.84], [0.0, 0.02, 20.83], [-0.12, 1.82, 21.81], [-12.72, 14.41, 22.56], [1.73, 1.83, 23.47], [-0.09, 1.87, 24.42], [1.78, 3.6, 6.81], [1.78, 5.4, 7.76], [-0.02, 5.4, 8.7], [1.78, 3.6, 9.43], [-0.02, 3.6, 10.4], [-0.01, 5.4, 11.4], [1.8, 3.6, 12.01], [-1.8, 1.8, 13.02], [0.0, 5.39, 14.06], [1.8, 3.6, 14.58], [0.0, 3.6, 15.62], [0.0, 5.39, 16.66], [1.8, 3.6, 17.18], [-1.8, 1.8, 18.22], [0.0, 5.43, 19.24], [1.79, 3.63, 19.84], [0.0, 3.61, 20.83], [-0.12, 5.41, 21.81], [1.67, 3.62, 22.55], [1.72, 5.42, 23.47], [-0.09, 5.45, 24.41], [2.25, 2.72, 37.99], [-1.12, 1.15, 36.36], [0.68, 2.95, 35.81], [0.9, 4.97, 34.19], [2.24, 2.72, 31.22], [-1.11, 1.14, 29.59], [0.71, 2.92, 29.02], [0.98, 4.91, 27.38], [-12.59, 13.06, 37.99], [-12.36, 15.08, 36.36], [-10.56, 16.88, 35.81], [0.45, 0.92, 34.19], [-12.58, 13.03, 31.24], [-12.37, 15.06, 29.63], [-10.56, 16.84, 29.07], [0.49, 0.86, 27.43], [-6.3, 12.16, 37.99], [-9.66, 10.59, 36.36], [-7.86, 12.39, 35.81], [-7.64, 14.41, 34.19], [-6.3, 12.13, 31.12], [-9.69, 10.58, 29.54], [-7.91, 12.4, 28.98], [-7.7, 14.44, 27.38], [-9.44, 12.61, 37.99], [-9.21, 14.63, 36.36], [-11.01, 12.84, 35.81], [-10.79, 14.86, 34.19], [-9.44, 12.57, 31.2], [-9.22, 14.61, 29.62], [-11.03, 12.82, 29.05], [-10.79, 14.83, 27.44], [-6.74, 8.11, 37.99], [-6.52, 10.14, 36.36], [-8.31, 8.34, 35.81], [-8.09, 10.36, 34.19], [-6.76, 8.12, 31.05], [-6.53, 10.15, 29.44], [-8.37, 8.38, 28.89], [-8.17, 10.43, 27.3], [-0.45, 7.21, 37.99], [-3.82, 5.64, 36.36], [-2.02, 7.44, 35.81], [-5.39, 5.87, 34.19], [-0.46, 7.26, 31.09], [-3.82, 5.66, 29.43], [-2.02, 7.46, 28.9], [-5.41, 5.89, 27.27], [-3.6, 7.66, 37.99], [-3.37, 9.69, 36.36], [-5.16, 7.89, 35.81], [-4.94, 9.91, 34.19], [-3.62, 7.7, 31.04], [-3.4, 9.72, 29.4], [-5.18, 7.93, 28.86], [-5.02, 9.98, 27.24], [-0.9, 3.17, 37.99], [-0.67, 5.19, 36.36], [-2.47, 3.4, 35.81], [-2.25, 5.42, 34.19], [-0.9, 3.2, 31.16], [-0.67, 5.2, 29.51], [-2.44, 3.38, 28.96], [-2.19, 5.39, 27.32]], "relaxed_positions_A": [[-9.01, 10.8, 6.81], [-9.01, 12.59, 7.76], [-10.8, 12.6, 8.7], [-9.01, 10.8, 9.43], [-7.21, 14.38, 10.4], [-10.79, 12.59, 11.4], [-8.99, 10.79, 12.01], [-8.99, 12.59, 13.02], [-10.79, 12.59, 14.06], [-8.99, 10.79, 14.58], [-10.79, 10.79, 15.62], [-10.79, 12.59, 16.66], [-8.99, 10.79, 17.18], [-8.99, 12.59, 18.22], [-10.79, 12.59, 19.24], [-9.0, 10.79, 19.84], [-10.79, 10.79, 20.85], [-10.83, 12.6, 21.82], [-9.06, 10.79, 22.57], [-9.05, 12.59, 23.49], [-10.84, 12.62, 24.43], [-9.01, 14.39, 6.81], [-9.01, 16.19, 7.76], [-10.8, 16.19, 8.7], [-9.01, 14.39, 9.43], [-10.81, 14.38, 10.4], [-10.79, 16.18, 11.4], [-8.99, 14.38, 12.01], [-12.59, 12.59, 13.02], [-10.79, 16.18, 14.06], [-8.99, 14.38, 14.58], [-10.79, 14.38, 15.62], [-10.79, 16.18, 16.66], [-8.99, 14.38, 17.18], [-12.59, 12.59, 18.22], [-10.79, 16.19, 19.23], [-8.99, 14.39, 19.84], [-10.79, 14.39, 20.84], [-10.81, 16.2, 21.81], [-9.04, 14.4, 22.56], [-9.05, 16.21, 23.48], [-10.84, 16.25, 24.42], [-5.41, 7.2, 6.81], [-5.41, 9.0, 7.76], [-7.21, 9.0, 8.7], [-5.41, 7.2, 9.43], [-3.61, 10.79, 10.4], [-7.2, 8.99, 11.4], [-5.4, 7.19, 12.01], [-5.39, 8.99, 13.02], [-7.19, 8.99, 14.06], [-5.39, 7.19, 14.58], [-7.19, 7.19, 15.62], [-7.19, 8.99, 16.66], [-5.39, 7.19, 17.18], [-5.39, 8.99, 18.22], [-7.19, 8.99, 19.24], [-5.4, 7.19, 19.83], [-7.19, 7.2, 20.84], [-7.26, 8.99, 21.82], [-5.47, 7.18, 22.53], [-5.46, 8.97, 23.49], [-7.25, 8.92, 24.42], [-5.41, 10.8, 6.81], [-5.41, 12.59, 7.76], [-7.21, 12.6, 8.7], [-5.41, 10.8, 9.43], [-7.21, 10.79, 10.4], [-7.2, 12.59, 11.4], [-5.4, 10.79, 12.01], [-8.99, 8.99, 13.02], [-7.19, 12.59, 14.06], [-5.39, 10.79, 14.58], [-7.19, 10.79, 15.62], [-7.19, 12.59, 16.66], [-5.39, 10.79, 17.18], [-8.99, 8.99, 18.22], [-7.19, 12.59, 19.24], [-5.4, 10.79, 19.84], [-7.19, 10.79, 20.85], [-7.25, 12.59, 21.82], [-5.48, 10.78, 22.56], [-5.46, 12.57, 23.49], [-7.25, 12.57, 24.44], [-1.82, 3.6, 6.81], [-1.81, 5.4, 7.76], [-3.61, 5.4, 8.7], [-1.81, 3.6, 9.43], [-0.02, 7.19, 10.4], [-3.6, 5.4, 11.4], [-1.8, 3.6, 12.01], [-1.8, 5.39, 13.02], [-3.6, 5.39, 14.06], [-1.8, 3.6, 14.58], [-3.6, 3.6, 15.62], [-3.6, 5.39, 16.66], [-1.8, 3.6, 17.18], [-1.8, 5.39, 18.22], [-3.6, 5.4, 19.23], [-1.8, 3.61, 19.82], [-3.6, 3.61, 20.82], [-3.63, 5.41, 21.8], [-1.83, 3.62, 22.51], [-1.86, 5.41, 23.46], [-3.66, 5.37, 24.38], [-1.82, 7.2, 6.81], [-1.81, 9.0, 7.76], [-3.61, 9.0, 8.7], [-1.81, 7.2, 9.43], [-3.61, 7.19, 10.4], [-3.6, 8.99, 11.4], [-1.8, 7.19, 12.01], [-5.39, 5.39, 13.02], [-3.6, 8.99, 14.06], [-1.8, 7.19, 14.58], [-3.6, 7.19, 15.62], [-3.6, 8.99, 16.66], [-1.8, 7.19, 17.18], [-5.39, 5.39, 18.22], [-3.6, 8.99, 19.23], [-1.8, 7.2, 19.82], [-3.6, 7.2, 20.82], [-3.66, 8.99, 21.81], [-1.85, 7.2, 22.51], [-1.87, 8.98, 23.47], [-3.66, 8.9, 24.4], [-12.6, 14.39, 6.81], [1.78, 1.8, 7.76], [-0.02, 1.81, 8.7], [-12.6, 14.39, 9.43], [3.58, 3.6, 10.4], [-0.01, 1.8, 11.4], [-12.59, 14.38, 12.01], [1.8, 1.8, 13.02], [0.0, 1.8, 14.06], [-12.59, 14.38, 14.58], [0.0, 0.0, 15.62], [0.0, 1.8, 16.66], [-12.59, 14.38, 17.18], [1.8, 1.8, 18.22], [0.0, 1.81, 19.23], [-12.59, 14.39, 19.83], [-0.0, 0.02, 20.84], [-0.01, 1.82, 21.8], [-12.62, 14.41, 22.55], [1.74, 1.83, 23.47], [-0.06, 1.89, 24.4], [1.78, 3.6, 6.81], [1.78, 5.4, 7.76], [-0.02, 5.4, 8.7], [1.78, 3.6, 9.43], [-0.02, 3.6, 10.4], [-0.01, 5.4, 11.4], [1.8, 3.6, 12.01], [-1.8, 1.8, 13.02], [0.0, 5.39, 14.06], [1.8, 3.6, 14.58], [0.0, 3.6, 15.62], [0.0, 5.39, 16.66], [1.8, 3.6, 17.18], [-1.8, 1.8, 18.22], [-0.0, 5.4, 19.23], [1.8, 3.61, 19.83], [-0.0, 3.61, 20.83], [-0.01, 5.41, 21.8], [1.77, 3.63, 22.53], [1.74, 5.43, 23.46], [-0.06, 5.46, 24.38], [2.24, 2.71, 38.22], [-1.13, 1.14, 36.59], [0.68, 2.94, 36.04], [0.89, 4.96, 34.42], [2.24, 2.71, 31.27], [-1.13, 1.13, 29.64], [0.7, 2.89, 29.07], [0.96, 4.89, 27.42], [-12.59, 13.05, 38.22], [-12.36, 15.07, 36.59], [-10.56, 16.88, 36.04], [0.44, 0.92, 34.42], [-12.59, 13.02, 31.29], [-12.38, 15.05, 29.68], [-10.56, 16.83, 29.11], [0.48, 0.84, 27.47], [-6.3, 12.15, 38.22], [-9.67, 10.58, 36.59], [-7.86, 12.38, 36.04], [-7.65, 14.4, 34.42], [-6.29, 12.13, 31.17], [-9.67, 10.58, 29.58], [-7.91, 12.4, 29.02], [-7.7, 14.44, 27.42], [-9.45, 12.6, 38.22], [-9.22, 14.62, 36.59], [-11.01, 12.83, 36.04], [-10.79, 14.85, 34.42], [-9.43, 12.57, 31.24], [-9.23, 14.61, 29.65], [-11.04, 12.82, 29.09], [-10.8, 14.82, 27.47], [-6.75, 8.1, 38.22], [-6.52, 10.13, 36.59], [-8.31, 8.34, 36.04], [-8.1, 10.36, 34.42], [-6.74, 8.12, 31.1], [-6.52, 10.15, 29.5], [-8.36, 8.39, 28.94], [-8.15, 10.44, 27.35], [-0.46, 7.21, 38.22], [-3.82, 5.63, 36.59], [-2.02, 7.44, 36.04], [-5.4, 5.86, 34.42], [-0.46, 7.26, 31.13], [-3.81, 5.66, 29.48], [-2.0, 7.45, 28.92], [-5.39, 5.9, 27.31], [-3.6, 7.66, 38.22], [-3.37, 9.68, 36.59], [-5.17, 7.89, 36.04], [-4.95, 9.91, 34.42], [-3.6, 7.7, 31.08], [-3.37, 9.71, 29.46], [-5.19, 7.93, 28.9], [-4.99, 9.99, 27.3], [-0.91, 3.16, 38.22], [-0.68, 5.18, 36.59], [-2.47, 3.39, 36.04], [-2.25, 5.41, 34.42], [-0.91, 3.19, 31.21], [-0.67, 5.19, 29.57], [-2.43, 3.37, 28.99], [-2.18, 5.38, 27.36]], "largest_force_eV_per_A": 0.034}, "notes_on_the_results": {"known_limit": "Against measurements of liquid metals on crystals with a gap, this method's works of separation did worse than predicting no change. They are those of ideal, clean faces, and can be many times the measured ones, above all on diamond, SiC and nitrides. "}, "run_times": ["structure search with the learned potential PET-MAD and D3 (232 atoms): 464 s on 16 vCPUs (AMD EPYC).", "r²SCAN+rVV10 potentials and edges of a bulk crystal in our DFT code (6 atoms): 4 s on 16 vCPUs (AMD EPYC).", "HSE06 band edges of a bulk crystal in our DFT code (6 atoms): 6 s on 16 vCPUs (AMD EPYC).", "r²SCAN+rVV10 relaxation of a slab in our DFT code, 3 runs (64 to 232 atoms): 98 to 2,729 s each on 16 vCPUs (AMD EPYC).", "r²SCAN+rVV10 single point of a slab in our DFT code (232 atoms): 359 s on 60 vCPUs (AMD EPYC).", "r²SCAN+rVV10 single point of a slab in our DFT code, 2 runs (64 to 168 atoms): 98 to 232 s each on 16 vCPUs (AMD EPYC)."]}